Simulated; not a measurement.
{"formula": "SrGaSbO", "space_group": "P6_3mc", "property": "elastic stiffness", "method": {"name": "r²SCAN, from the stresses under strains of about 1% with the atoms relaxed, at 0 K", "program": "dft", "known_error": "In our tests of r²SCAN on semiconductors and insulators without moments, the bulk modulus was typically 6% from the measured one (167 crystals), and the shear modulus 4%, mostly too high (57)."}, "notes": ["The constants are the independent ones, in Voigt's notation, with x along a and y in the plane of a and b.", "The first three moduli are a polycrystal's, as Hill's means of Reuss's and Voigt's bounds, and they give the sound speeds and the Debye temperature. The hydrostatic bulk modulus is a single crystal's, in the limit of zero pressure. The minimum conductivity is Cahill's estimate of what vibrations alone would carry in the same solid fully disordered, at high temperature, and isn't the crystal's.", "An elastically stable crystal can still have unstable vibrations.", "The values leave out spin–orbit coupling.", "The remaining notes are on the crystal's structure and ground state.", "The gap in r²SCAN is typically 20 to 30% too narrow, by our tests.", "With spin–orbit coupling a gap in r²SCAN is usually too narrow, so it needn't be nearer the real one than the gap without."], "caution": "The crystal's structure or ground state is in some doubt; see the notes after the results.", "structure": {"cell": {"a": 4.216, "c": 12.336}, "sites": [["Sr", "2b", "1/3", "2/3", 0], ["Ga", "2a", 0, 0, 0.2012], ["Sb", "2b", "1/3", "2/3", 0.2857], ["O", "2a", 0, 0, 0.0501]], "relaxed_in": "r²SCAN", "starting_structure": "a guess, made by putting other elements into another crystal's structure, and relaxing or resizing it with learned potentials"}, "values": {"bulk_modulus_GPa": 52.4, "shear_modulus_GPa": 31.4, "young_modulus_GPa": 78.5, "poisson_ratio": 0.25, "elastically_stable": true, "elastic_constants_GPa": {"C11": 114, "C12": 41.5, "C13": 23.8, "C33": 78.8, "C44": 25.7}, "density_g_per_cm3": 5.16, "hydrostatic_bulk_modulus_GPa": 51.0, "bulk_modulus_bounds_GPa": [51.0, 53.8], "shear_modulus_bounds_GPa": [30.8, 32.0], "universal_anisotropy_index": 0.25, "bulk_over_shear_modulus": 1.67, "young_moduli_along_x_y_z_GPa": [95.6, 95.6, 71.5], "linear_compressibilities_along_x_y_z_per_TPa": [4.95, 4.95, 9.7], "longitudinal_sound_speed_km_per_s": 4.27, "transverse_sound_speed_km_per_s": 2.47, "mean_sound_speed_km_per_s": 2.74, "debye_temperature_K": 284, "minimum_lattice_thermal_conductivity_W_per_m_K": 0.62}, "ground_state": {"method": "r²SCAN", "program": "dft", "energy_above_hull_meV_per_atom": 7, "magnetic_order": "none"}, "notes_on_the_results": {"notes": ["The remaining notes are on the crystal's structure and ground state.", "The crystal lies 7 meV per atom above another structure of this formula, one from our own calculations in space group R3m."]}, "run_times": {"this_property": ["r²SCAN relaxation in a fixed cell for the elastic constants, 3 runs (8 atoms, 147 k-points): from 15 s (2 steps) to 24 s (4 steps) on 4 vCPUs (AMD EPYC), summing to 62 s.", "r²SCAN relaxation in a fixed cell for the elastic constants, 2 runs (8 atoms, 147 k-points): 17 s (4 steps) and 18 s (5 steps) on 16 vCPUs (AMD EPYC).", "Together these used 13 vCPU-minutes."]}}